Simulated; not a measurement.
{"material": "R3m MoS₂(0001) on P-3m1 SnS₂(0001)", "family": "junctions of semiconductors and insulators", "design": {"substrate": "SnS2", "film": "MoS2 R3m", "fit": 1}, "method": "One abrupt interface between two stoichiometric slabs in vacuum, at 0 K, with the film strained to the substrate. Indices are on the axes of each space group's standard setting. Each crystal was relaxed beforehand in r²SCAN+rVV10 in VASP. The learned potential PET-MAD ranked its faces and endings, and with D3 chose the arrangement, and but for magnetic metals and some other magnets set the film's thinning and inner displacements and each slab's far face, which DFT holds as they are. r²SCAN+rVV10 in our DFT code (PAW, 480 eV, dipole correction) relaxed up to 6 Å on each side of the interface, and the same atoms of each slab alone, for up to three pairs of endings. The values are those of the pair with the highest work of separation less the cost of its two cuts, which is the potential's less what the bare slabs gain in DFT. Band edges are those of the unstrained bulk crystals in HSE06, plus any spin–orbit shift from r²SCAN in VASP, lined up by the atoms' potentials in each slab's middle, and followed to the interface along any field there.", "check_against_measurements": {"summary": "The valence offsets were compared with published measurements on 103 pairs, whatever face was measured, and the conduction offsets on 40, many of them derived from measured gaps. They were 0.91 and 0.93 eV off (root mean square). Half of the valence offsets were within 0.38 eV, but 19 missed by over 1 eV, and the worst by 3.9 eV. Sorted afterwards, those with a face that is said to be made neutral by a partly filled plane, or with a warning of a field, did no better than predicting no change, and those with a gap of over 6 eV were about 1.2 eV off. The work and the dipole are unchecked. About a fifth of the library was added after this comparison: most of its magnets, ordered alloys and semimetals, every crystal of over 24 atoms, and those with Pr, Nd or a noble gas.", "properties": {"valence offset": {"bar": "missed, with a mean error in a change of 0.92 eV, against a bar of 0.35 and 1.76 for predicting no change", "least_change_taken_as_resolved": "0.95 eV"}, "conduction offset": {"bar": "missed, with a mean error in a change of 0.70 eV, against a bar of 0.35 and 1.42 for predicting no change", "least_change_taken_as_resolved": "0.95 eV"}}}, "known_limit": "Our DFT code often warns that a k-mesh, which is shifted off Γ, lacks the crystal's symmetry. For 107 bulk crystals with that warning, the HSE06 gaps were within 0.1 eV of VASP's. Its effect on the slabs is untested.", "warnings": ["Nothing tests how far the two crystals would react in time, or whether this interface could be grown. Other faces, endings or oxygen contents can give very different values."], "substrate": {"formula": "SnS2", "space_group": "P-3m1", "lattice_lengths_A": [3.664, 3.664, 5.928], "face": "(0001)", "cells_in_the_ending": 1, "outer_planes_before_relaxing": "S, Sn at 1.5 Å, S at 2.9 Å", "on_the_relaxed_bare_face": "each element's outermost atom lies at a depth of 0.0 Å for S and 1.5 Å for Sn", "hse06_gap_eV": 2.28, "r2scan_rvv10_gap_without_spin_orbit_coupling_eV": 1.69, "spin_orbit_coupling_included": true, "bare_ionisation_energy_eV": 7.31, "bare_electron_affinity_eV": 5.03}, "film": {"formula": "MoS2", "space_group": "R3m", "lattice_lengths_A": [3.178, 3.178, 18.608], "face": "(0001)", "cells_in_the_ending": 1, "outer_planes_before_relaxing": "S, Mo at 1.6 Å", "on_the_relaxed_bare_face": "each element's outermost atom lies at a depth of 0.0 Å for S and 1.6 Å for Mo", "note": "The lattice lengths are the unstrained crystal's, and the bare levels the strained film's.", "hse06_gap_eV": 1.41, "r2scan_rvv10_gap_without_spin_orbit_coupling_eV": 1.02, "spin_orbit_coupling_included": true, "bare_ionisation_energy_eV": 5.73, "bare_electron_affinity_eV": 4.32}, "fit": "4 cells of MoS₂(0001) on 3 of SnS₂(0001), with [11-20] along [1-100], in 34.9 Å² and 84 atoms; the film is strained by −0.1% and −0.1% in the plane and +0.5% along its normal", "values": {"valence_offset_eV": 1.63, "conduction_offset_eV": 0.76, "work_of_separation_J_per_m2": 0.27, "shortest_distance_across_A": 3.42, "interface_dipole_eV": 0.05, "alignment": "staggered (type II), with the lower conduction edge in SnS₂ and the higher valence edge in MoS₂"}, "standard_errors": {}, "definitions": {"valence_offset_eV": "The film's valence edge less the substrate's.", "conduction_offset_eV": "The film's conduction edge less the substrate's.", "work_of_separation_J_per_m2": "The energy to part the interface into two relaxed slabs, with the film still strained.", "shortest_distance_across_A": "The shortest distance between an atom of the substrate and one of the film.", "interface_dipole_eV": "How far joining raises the film's levels against the substrate's, from where a common vacuum level puts them."}, "search": ["the learned potential PET-MAD, with D3's dispersion, relaxed 32 placings, and has a work of separation of 0.32 J/m² for this one", "SnS₂ ends, before relaxing and in one cell of its face, in S, Sn at 1.5 Å, S at 2.9 Å", "MoS₂ ends, before relaxing and in one cell of its face, in S, Mo at 1.6 Å"], "other_endings": [], "bonding": "shortest distance across 3.42 Å (S–S, the film's atom first); contacts within 1.17 times their covalent radii and 0.7 Å of both atoms' shortest: none", "structure": {"cell_A": [[0.0, 6.346, 0.0], [-5.496, -3.173, 0.0], [0.0, 0.0, 60.48]], "symbols": "S Sn S S Sn S S Sn S S Sn S S Sn S S Sn S S Sn S S Sn S S Sn S S Sn S S Sn S S Sn S S Mo S S Mo S S Mo S S Mo S S Mo S S Mo S S Mo S S Mo S S Mo S S Mo S S Mo S S Mo S S Mo S S Mo S S Mo S S Mo S", "substrate_atoms": 36, "positions_from_the_learned_potential_A": [[-1.83, 1.06, 7.45], [-3.66, 0.0, 8.91], [-3.66, 2.12, 10.38], [-1.83, 1.06, 13.37], [-3.66, 0.0, 14.84], [-3.66, 2.12, 16.3], [-1.83, 1.06, 19.3], [-3.66, 0.0, 20.76], [-3.66, 2.12, 22.23], [-1.82, 1.07, 25.22], [-3.65, 0.01, 26.67], [-3.64, 2.12, 28.14], [-3.66, -2.11, 7.45], [-5.49, -3.17, 8.91], [-0.0, 2.12, 10.38], [-3.66, -2.12, 13.37], [0.0, 0.0, 14.84], [0.0, 2.12, 16.3], [-3.66, -2.12, 19.3], [0.0, 0.0, 20.76], [0.0, 2.12, 22.23], [-3.65, -2.1, 25.22], [-5.48, -3.16, 26.68], [-5.49, -1.05, 28.15], [-5.49, 1.06, 7.45], [-1.83, 3.18, 8.91], [-1.83, -1.05, 10.38], [0.0, 4.23, 13.37], [-1.83, 3.17, 14.84], [-1.83, 5.29, 16.3], [0.0, 4.23, 19.3], [-1.83, 3.17, 20.76], [-1.83, 5.29, 22.23], [-5.48, 1.07, 25.22], [-1.82, 3.19, 26.68], [-1.82, -1.04, 28.14], [-1.65, 4.43, 53.03], [-0.74, -0.33, 51.48], [-1.65, 4.43, 49.92], [-3.48, -1.92, 46.88], [-2.57, -0.33, 45.33], [-3.48, -1.92, 43.77], [-2.57, -0.33, 40.65], [-1.65, 4.43, 39.1], [-2.57, -0.33, 37.54], [-1.66, 4.41, 34.51], [-0.75, -0.34, 32.95], [-1.66, 4.4, 31.4], [-1.65, 1.26, 53.03], [-0.74, 2.85, 51.48], [-1.65, 1.26, 49.92], [-3.48, 1.26, 46.88], [-2.57, 2.84, 45.33], [-3.48, 1.26, 43.77], [-2.57, 2.84, 40.65], [-1.65, 1.26, 39.1], [-2.57, 2.84, 37.54], [-1.66, 1.24, 34.51], [-0.74, 2.82, 32.95], [-1.66, 1.24, 31.38], [-4.4, 2.85, 53.03], [-3.48, -1.91, 51.48], [-4.4, 2.85, 49.92], [-0.73, -0.33, 46.88], [-5.31, -1.92, 45.33], [-0.73, -0.33, 43.77], [-5.31, -1.92, 40.65], [-4.4, 2.84, 39.1], [-5.31, -1.92, 37.54], [-4.41, 2.83, 34.5], [-3.49, -1.93, 32.95], [-4.42, 2.84, 31.39], [-4.4, -0.32, 53.03], [-3.48, 1.26, 51.48], [-4.4, -0.32, 49.92], [-0.73, 2.84, 46.88], [-5.31, 1.26, 45.33], [-0.73, 2.84, 43.77], [-5.31, 1.26, 40.65], [-4.4, -0.33, 39.1], [-5.31, 1.26, 37.54], [-4.4, -0.34, 34.5], [-3.49, 1.25, 32.95], [-4.4, -0.34, 31.39]], "relaxed_positions_A": [[-1.83, 1.06, 7.45], [-3.66, 0.0, 8.91], [-3.66, 2.12, 10.38], [-1.83, 1.06, 13.37], [-3.66, 0.0, 14.84], [-3.66, 2.12, 16.3], [-1.83, 1.06, 19.3], [-3.66, 0.0, 20.76], [-3.66, 2.12, 22.23], [-1.82, 1.07, 25.2], [-3.65, 0.01, 26.66], [-3.65, 2.12, 28.13], [-3.66, -2.11, 7.45], [-5.49, -3.17, 8.91], [-0.0, 2.12, 10.38], [-3.66, -2.12, 13.37], [0.0, 0.0, 14.84], [0.0, 2.12, 16.3], [-3.66, -2.12, 19.3], [0.0, 0.0, 20.76], [0.0, 2.12, 22.23], [-3.65, -2.1, 25.21], [-5.48, -3.16, 26.67], [-5.48, -1.05, 28.13], [-5.49, 1.06, 7.45], [-1.83, 3.18, 8.91], [-1.83, -1.05, 10.38], [0.0, 4.23, 13.37], [-1.83, 3.17, 14.84], [-1.83, 5.29, 16.3], [0.0, 4.23, 19.3], [-1.83, 3.17, 20.76], [-1.83, 5.29, 22.23], [-5.48, 1.07, 25.21], [-1.82, 3.18, 26.67], [-1.82, -1.04, 28.12], [-1.66, 4.43, 53.1], [-0.74, -0.33, 51.54], [-1.66, 4.43, 49.99], [-3.49, -1.93, 46.95], [-2.57, -0.34, 45.4], [-3.49, -1.93, 43.84], [-2.57, -0.34, 40.72], [-1.66, 4.42, 39.16], [-2.57, -0.34, 37.61], [-1.66, 4.41, 34.53], [-0.74, -0.34, 32.97], [-1.65, 4.41, 31.42], [-1.66, 1.25, 53.1], [-0.74, 2.84, 51.54], [-1.66, 1.25, 49.99], [-3.49, 1.25, 46.95], [-2.57, 2.83, 45.4], [-3.49, 1.25, 43.84], [-2.57, 2.83, 40.72], [-1.66, 1.25, 39.16], [-2.57, 2.83, 37.61], [-1.66, 1.24, 34.52], [-0.74, 2.83, 32.97], [-1.66, 1.24, 31.41], [-4.4, 2.84, 53.1], [-3.49, -1.92, 51.54], [-4.4, 2.84, 49.99], [-0.74, -0.34, 46.95], [-5.32, -1.93, 45.4], [-0.74, -0.34, 43.84], [-5.32, -1.93, 40.72], [-4.4, 2.83, 39.16], [-5.32, -1.93, 37.61], [-4.41, 2.83, 34.53], [-3.49, -1.93, 32.97], [-4.41, 2.84, 31.42], [-4.4, -0.33, 53.1], [-3.49, 1.25, 51.54], [-4.4, -0.33, 49.99], [-0.74, 2.83, 46.95], [-5.32, 1.25, 45.4], [-0.74, 2.83, 43.84], [-5.32, 1.25, 40.72], [-4.4, -0.34, 39.16], [-5.32, 1.25, 37.61], [-4.4, -0.34, 34.53], [-3.49, 1.25, 32.97], [-4.4, -0.34, 31.42]], "largest_force_eV_per_A": 0.021}, "run_times": ["structure search with the learned potential PET-MAD and D3 (84 atoms): 203 s on 16 vCPUs (AMD EPYC).", "r²SCAN+rVV10 potentials and edges of a bulk crystal in our DFT code, 2 runs (3 atoms): 4 to 9 s each on 16 vCPUs (AMD EPYC).", "HSE06 band edges of a bulk crystal in our DFT code, 2 runs (3 atoms): 7 to 17 s each on 16 vCPUs (AMD EPYC, Intel Xeon).", "r²SCAN+rVV10 relaxation of a slab in our DFT code, 3 runs (36 to 84 atoms): 23 to 487 s each on 16 vCPUs (AMD EPYC, Intel Xeon).", "r²SCAN+rVV10 single point of a slab in our DFT code, 3 runs (36 to 84 atoms): 14 to 97 s each on 16 vCPUs (AMD EPYC, Intel Xeon)."]}